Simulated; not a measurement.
{"material": "Pm-3m MgPd(110) on P6₃/mmc MoS₂(0001)", "family": "metals on semiconductors and insulators", "design": {"substrate": "MoS2", "film": "MgPd", "fit": 1}, "method": "One abrupt interface between two stoichiometric slabs in vacuum, at 0 K, with the film strained to the substrate. Indices are on the axes of each space group's standard setting. Each crystal was relaxed beforehand in r²SCAN+rVV10 in VASP. The learned potential PET-MAD ranked its faces and endings, and with D3 chose the arrangement, and but for magnetic metals and some other magnets set the film's thinning and inner displacements and each slab's far face, which DFT holds as they are. r²SCAN+rVV10 in our DFT code (PAW, 480 eV, dipole correction) relaxed up to 6 Å on each side of the interface, and the same atoms of each slab alone, for up to three pairs of endings. The values are those of the pair with the highest work of separation less the cost of its two cuts, which is the potential's less what the bare slabs gain in DFT. Band edges are those of the unstrained bulk crystals in HSE06, plus any spin–orbit shift from r²SCAN in VASP, lined up by the atoms' potentials in each slab's middle, and followed to the interface along any field there.", "check_against_measurements": {"summary": "The barriers were compared with published measurements on 249 pairs, whatever face was measured and with a pair's two barriers related by its measured gap, and were 0.45 eV off for electrons and 0.53 for holes (root mean square), with the largest misses on wide gaps. Their differences between two substrates under one metal beat predicting none, though for electrons only narrowly without the gaps of over 5 eV, but those between two metals on one substrate didn't: they were 0.44 eV off against 0.38, though 70% of those measured at 0.2 eV or more had the right sign. The works were compared with those of 62 pairs, mostly from liquid drops on ceramics or glass and then raised by 28% (the median by which the solid metals' calculated surface energies exceed their liquids' measured surface tensions), and were 0.76 J/m² too high on average, most of all on nitrides, SiC and diamond, and their differences were worse than predicting none (1.04 against 0.54 J/m²). The dipole is unchecked. Where two metals' barriers were calculated to differ by 0.65 eV or more, the measured difference was typically a third of that, so a ranking of metals is the calculation's, and may not hold in real contacts. The 25 electron barriers that were calculated at 0.6 eV or less, with 1.5 eV or more for holes, were 0.5 eV too low on average. About a fifth of the library was added after this comparison: most of its magnets, ordered alloys and semimetals, every crystal of over 24 atoms, and those with Pr, Nd or a noble gas. Eleven electron barriers with those metals, seven of them Cr's, were then 0.77 eV off, or 0.43 without Cr on BN, which was 2.2 eV too low. Three more were stopped unfinished.", "properties": {"electron barrier": {"bar": "missed, with an error in a change of substrate of 0.63 eV, against a bar of 0.40 and 1.31 for predicting no change", "least_change_taken_as_resolved": "0.65 eV"}, "hole barrier": {"bar": "missed, with an error in a change of substrate of 0.80 eV, against a bar of 0.40 and 1.71 for predicting no change", "least_change_taken_as_resolved": "0.8 eV"}}, "failed": {"a barrier's change between two metals on one substrate": "an error of 0.44 eV, against a bar of 0.40 and 0.38 for predicting no change", "work of separation": "an error in a change of 1.04 J/m², against a bar of 0.45 and 0.54 for predicting no change"}}, "known_limit": "Against measurements of liquid metals on crystals with a gap, this method's works of separation did worse than predicting no change. They are those of ideal, clean faces, and can be many times the measured ones, above all on diamond, SiC and nitrides.", "warnings": ["Nothing tests how far the two crystals would react in time, or whether this interface could be grown. Other faces, endings or oxygen contents can give very different values."], "substrate": {"formula": "MoS2", "space_group": "P6_3/mmc", "lattice_lengths_A": [3.175, 3.175, 12.402], "face": "(0001)", "cells_in_the_ending": 1, "outer_planes_before_relaxing": "S, Mo at 1.6 Å", "on_the_relaxed_bare_face": "each element's outermost atom lies at a depth of 0.0 Å for S and 1.6 Å for Mo", "hse06_gap_eV": 1.45, "r2scan_rvv10_gap_without_spin_orbit_coupling_eV": 1.01, "spin_orbit_coupling_included": true, "bare_ionisation_energy_eV": 5.73, "bare_electron_affinity_eV": 4.29}, "film": {"formula": "MgPd", "space_group": "Pm-3m", "lattice_lengths_A": [3.142, 3.142, 3.142], "face": "(110)", "cells_in_the_ending": 1, "outer_planes_before_relaxing": "MgPd, MgPd at 2.2 Å", "on_the_relaxed_bare_face": "each element's outermost atom lies at a depth of 0.0 Å for Mg and 0.3 Å for Pd", "note": "The lattice lengths are the unstrained crystal's, and the bare levels the strained film's.", "bare_work_function_eV": 4.22}, "fit": "5 cells of MgPd(110) on 8 of MoS₂(0001), with [001] along [11-20], in 69.8 Å² and 156 atoms; the film is strained by +1.0% and −1.0% in the plane and −0.2% along its normal", "values": {"electron_barrier_eV": 0.53, "hole_barrier_eV": 0.92, "work_of_separation_J_per_m2": 0.91, "shortest_distance_across_A": 2.5, "interface_dipole_eV": -0.6}, "standard_errors": {}, "definitions": {"electron_barrier_eV": "The substrate's conduction edge less the Fermi level.", "hole_barrier_eV": "The Fermi level less the substrate's valence edge.", "work_of_separation_J_per_m2": "The energy to part the interface into two relaxed slabs, with the film still strained.", "shortest_distance_across_A": "The shortest distance between an atom of the substrate and one of the film.", "interface_dipole_eV": "How far joining raises the film's levels against the substrate's, from where a common vacuum level puts them."}, "search": ["the learned potential PET-MAD, with D3's dispersion, relaxed 32 placings, and has a work of separation of 1.20 J/m² for this one", "MoS₂ ends, before relaxing and in one cell of its face, in S, Mo at 1.6 Å", "MgPd ends, before relaxing and in one cell of its face, in MgPd, MgPd at 2.2 Å"], "other_endings": [], "bonding": "shortest distance across 2.50 Å (Pd–S, the film's atom first); contacts within 1.17 times their covalent radii and 0.7 Å of both atoms' shortest: Pd–S 5.7 per nm² at 2.50–2.67 Å, Mg–S 7.2 per nm² at 2.55–2.81 Å", "structure": {"cell_A": [[3.175, 0.0, 0.0], [-0.0, 21.995, 0.0], [0.0, 0.0, 50.4]], "symbols": "S Mo S S Mo S S Mo S S Mo S S Mo S S Mo S S Mo S S Mo S S Mo S S Mo S S Mo S S Mo S S Mo S S Mo S S Mo S S Mo S S Mo S S Mo S S Mo S S Mo S S Mo S S Mo S S Mo S S Mo S S Mo S S Mo S S Mo S S Mo S S Mo S S Mo S S Mo S S Mo S Mg Pd Mg Pd Mg Pd Mg Pd Mg Pd Mg Pd Mg Pd Mg Pd Mg Pd Mg Pd Mg Pd Mg Pd Mg Pd Mg Pd Mg Pd Mg Pd Mg Pd Mg Pd Mg Pd Mg Pd Mg Pd Mg Pd Mg Pd Mg Pd Mg Pd Mg Pd Mg Pd Mg Pd Mg Pd Mg Pd", "substrate_atoms": 96, "positions_from_the_learned_potential_A": [[1.59, 0.92, 7.67], [3.17, 1.83, 9.23], [1.59, 0.92, 10.78], [3.17, 1.83, 13.83], [1.59, 0.92, 15.39], [3.17, 1.83, 16.95], [1.59, 0.92, 20.04], [3.17, 1.83, 21.59], [1.59, 0.92, 23.15], [3.17, 1.8, 26.16], [1.59, 0.91, 27.74], [3.14, 1.87, 29.33], [3.17, 3.67, 7.67], [1.59, 4.58, 9.23], [3.17, 3.67, 10.78], [1.59, 4.58, 13.83], [-0.0, 3.67, 15.39], [1.59, 4.58, 16.95], [-0.0, 3.67, 20.04], [1.59, 4.58, 21.59], [-0.0, 3.67, 23.15], [1.57, 4.58, 26.11], [3.16, 3.65, 27.68], [1.57, 4.6, 29.19], [1.59, 6.42, 7.67], [3.17, 7.33, 9.23], [1.59, 6.42, 10.78], [3.17, 7.33, 13.83], [1.59, 6.42, 15.39], [3.17, 7.33, 16.95], [1.59, 6.42, 20.04], [3.17, 7.33, 21.59], [1.59, 6.42, 23.15], [3.14, 7.33, 26.1], [1.54, 6.44, 27.66], [3.12, 7.33, 29.29], [3.17, 9.17, 7.67], [1.59, 10.08, 9.23], [3.17, 9.17, 10.78], [1.59, 10.08, 13.83], [3.17, 9.16, 15.39], [1.59, 10.08, 16.95], [3.17, 9.16, 20.04], [1.59, 10.08, 21.59], [3.17, 9.16, 23.15], [1.58, 10.08, 26.1], [3.16, 9.15, 27.66], [1.59, 10.09, 29.21], [1.59, 11.92, 7.67], [3.17, 12.83, 9.23], [1.59, 11.92, 10.78], [3.17, 12.83, 13.83], [1.59, 11.91, 15.39], [3.17, 12.83, 16.95], [1.59, 11.91, 20.04], [3.17, 12.83, 21.59], [1.59, 11.91, 23.15], [0.01, 12.84, 26.1], [1.59, 11.92, 27.65], [0.01, 12.82, 29.22], [3.17, 14.66, 7.67], [1.59, 15.58, 9.23], [3.17, 14.67, 10.78], [1.59, 15.58, 13.83], [-0.0, 14.66, 15.39], [1.59, 15.58, 16.95], [-0.0, 14.66, 20.04], [1.59, 15.58, 21.59], [-0.0, 14.66, 23.15], [1.63, 15.57, 26.11], [0.05, 14.67, 27.67], [1.67, 15.59, 29.3], [1.59, 17.41, 7.67], [3.17, 18.33, 9.23], [1.59, 17.41, 10.78], [-0.0, 18.33, 13.83], [1.59, 17.41, 15.39], [-0.0, 18.33, 16.95], [1.59, 17.41, 20.04], [-0.0, 18.33, 21.59], [1.59, 17.41, 23.15], [0.05, 18.35, 26.11], [1.64, 17.39, 27.66], [0.04, 18.32, 29.18], [3.17, 20.16, 7.67], [1.59, 21.08, 9.23], [3.17, 20.16, 10.78], [1.59, 21.08, 13.83], [-0.0, 20.16, 15.39], [1.59, 21.08, 16.95], [-0.0, 20.16, 20.04], [1.59, 21.08, 21.59], [-0.0, 20.16, 23.15], [1.63, 21.1, 26.16], [0.05, 20.18, 27.7], [1.64, 21.04, 29.33], [0.78, 7.11, 42.73], [2.37, 9.31, 42.48], [0.78, 9.31, 40.4], [2.37, 7.11, 40.43], [0.78, 7.11, 38.22], [2.37, 9.31, 38.22], [0.8, 9.31, 36.01], [2.4, 7.11, 36.03], [0.85, 7.11, 33.83], [2.41, 9.3, 33.79], [0.83, 9.34, 31.56], [2.53, 7.15, 31.67], [0.78, 2.72, 42.73], [2.37, 4.91, 42.48], [0.78, 4.91, 40.4], [2.37, 2.71, 40.43], [0.78, 2.71, 38.22], [2.37, 4.91, 38.22], [0.81, 4.91, 36.01], [2.38, 2.72, 36.04], [0.82, 2.71, 33.85], [2.42, 4.92, 33.78], [0.86, 4.92, 31.6], [2.45, 2.69, 31.75], [0.78, 20.31, 42.73], [2.37, 0.52, 42.48], [0.78, 0.51, 40.4], [2.37, 20.31, 40.43], [0.78, 20.31, 38.22], [2.37, 0.51, 38.22], [0.78, 0.51, 36.02], [2.35, 20.31, 36.03], [0.73, 20.32, 33.84], [2.36, 0.51, 33.81], [0.77, 0.53, 31.54], [2.24, 20.36, 31.72], [0.78, 15.91, 42.73], [2.37, 18.11, 42.48], [0.78, 18.11, 40.4], [2.37, 15.91, 40.43], [0.78, 15.91, 38.22], [2.37, 18.11, 38.22], [0.76, 18.11, 36.01], [2.35, 15.92, 36.03], [0.72, 15.92, 33.83], [2.31, 18.12, 33.77], [0.7, 18.11, 31.6], [2.23, 15.88, 31.68], [0.78, 11.51, 42.73], [2.37, 13.71, 42.48], [0.78, 13.71, 40.4], [2.37, 11.51, 40.43], [0.78, 11.51, 38.22], [2.37, 13.71, 38.22], [0.77, 13.72, 36.02], [2.37, 11.51, 36.05], [0.79, 11.52, 33.9], [2.34, 13.73, 33.8], [0.74, 13.7, 31.56], [2.38, 11.52, 31.84]], "relaxed_positions_A": [[1.59, 0.92, 7.67], [3.17, 1.83, 9.23], [1.59, 0.92, 10.78], [3.17, 1.83, 13.83], [1.59, 0.92, 15.39], [3.17, 1.83, 16.95], [1.59, 0.92, 20.04], [3.17, 1.83, 21.59], [1.59, 0.92, 23.15], [3.16, 1.8, 26.19], [1.57, 0.91, 27.76], [3.12, 1.88, 29.35], [3.17, 3.67, 7.67], [1.59, 4.58, 9.23], [3.17, 3.67, 10.78], [1.59, 4.58, 13.83], [0.0, 3.67, 15.39], [1.59, 4.58, 16.95], [0.0, 3.67, 20.04], [1.59, 4.58, 21.59], [0.0, 3.67, 23.15], [1.54, 4.58, 26.14], [3.14, 3.66, 27.7], [1.54, 4.6, 29.22], [1.59, 6.42, 7.67], [3.17, 7.33, 9.23], [1.59, 6.42, 10.78], [3.17, 7.33, 13.83], [1.59, 6.42, 15.39], [3.17, 7.33, 16.95], [1.59, 6.42, 20.04], [3.17, 7.33, 21.59], [1.59, 6.42, 23.15], [3.11, 7.34, 26.11], [1.51, 6.44, 27.67], [3.08, 7.32, 29.29], [3.17, 9.17, 7.67], [1.59, 10.08, 9.23], [3.17, 9.17, 10.78], [1.59, 10.08, 13.83], [3.17, 9.16, 15.39], [1.59, 10.08, 16.95], [3.17, 9.16, 20.04], [1.59, 10.08, 21.59], [3.17, 9.16, 23.15], [1.56, 10.08, 26.14], [3.14, 9.15, 27.68], [1.57, 10.08, 29.25], [1.59, 11.92, 7.67], [3.17, 12.83, 9.23], [1.59, 11.92, 10.78], [3.17, 12.83, 13.83], [1.59, 11.91, 15.39], [3.17, 12.83, 16.95], [1.59, 11.91, 20.04], [3.17, 12.83, 21.59], [1.59, 11.91, 23.15], [0.01, 12.84, 26.14], [1.58, 11.92, 27.69], [0.01, 12.82, 29.26], [3.17, 14.66, 7.67], [1.59, 15.58, 9.23], [3.17, 14.67, 10.78], [1.59, 15.58, 13.83], [0.0, 14.66, 15.39], [1.59, 15.58, 16.95], [0.0, 14.66, 20.04], [1.59, 15.58, 21.59], [0.0, 14.66, 23.15], [1.65, 15.57, 26.12], [0.07, 14.68, 27.69], [1.69, 15.61, 29.3], [1.59, 17.41, 7.67], [3.17, 18.33, 9.23], [1.59, 17.41, 10.78], [0.0, 18.33, 13.83], [1.59, 17.41, 15.39], [0.0, 18.33, 16.95], [1.59, 17.41, 20.04], [0.0, 18.33, 21.59], [1.59, 17.41, 23.15], [0.06, 18.35, 26.12], [1.65, 17.39, 27.66], [0.06, 18.31, 29.2], [3.17, 20.16, 7.67], [1.59, 21.08, 9.23], [3.17, 20.16, 10.78], [1.59, 21.08, 13.83], [0.0, 20.16, 15.39], [1.59, 21.08, 16.95], [0.0, 20.16, 20.04], [1.59, 21.08, 21.59], [0.0, 20.16, 23.15], [1.64, 21.11, 26.17], [0.06, 20.18, 27.71], [1.65, 21.02, 29.34], [0.78, 7.12, 42.88], [2.37, 9.31, 42.64], [0.78, 9.31, 40.55], [2.37, 7.11, 40.59], [0.78, 7.11, 38.37], [2.37, 9.31, 38.37], [0.81, 9.3, 36.14], [2.4, 7.1, 36.14], [0.87, 7.11, 33.91], [2.43, 9.3, 33.91], [0.87, 9.33, 31.67], [2.55, 7.14, 31.73], [0.78, 2.72, 42.88], [2.37, 4.92, 42.64], [0.78, 4.91, 40.55], [2.37, 2.71, 40.59], [0.78, 2.71, 38.37], [2.37, 4.91, 38.37], [0.81, 4.91, 36.13], [2.39, 2.72, 36.15], [0.82, 2.71, 33.95], [2.44, 4.91, 33.88], [0.89, 4.9, 31.68], [2.44, 2.67, 31.81], [0.78, 20.31, 42.88], [2.37, 0.52, 42.64], [0.78, 0.51, 40.55], [2.37, 20.31, 40.59], [0.78, 20.31, 38.37], [2.37, 0.51, 38.37], [0.78, 0.51, 36.14], [2.35, 20.3, 36.15], [0.72, 20.31, 33.93], [2.36, 0.51, 33.92], [0.76, 0.52, 31.67], [2.24, 20.36, 31.77], [0.78, 15.91, 42.88], [2.37, 18.11, 42.64], [0.78, 18.11, 40.55], [2.37, 15.91, 40.59], [0.78, 15.91, 38.37], [2.37, 18.11, 38.37], [0.75, 18.11, 36.13], [2.34, 15.92, 36.14], [0.71, 15.91, 33.91], [2.29, 18.11, 33.87], [0.67, 18.12, 31.67], [2.22, 15.87, 31.74], [0.78, 11.51, 42.88], [2.37, 13.71, 42.64], [0.78, 13.71, 40.55], [2.37, 11.51, 40.59], [0.78, 11.51, 38.37], [2.37, 13.71, 38.37], [0.77, 13.72, 36.14], [2.38, 11.51, 36.17], [0.8, 11.51, 33.98], [2.34, 13.72, 33.91], [0.73, 13.69, 31.68], [2.41, 11.51, 31.88]], "largest_force_eV_per_A": 0.036}, "run_times": ["structure search with the learned potential PET-MAD and D3 (156 atoms): 216 s on 16 vCPUs (AMD EPYC).", "r²SCAN+rVV10 potentials and edges of a bulk crystal in our DFT code (6 atoms): 5 s on 16 vCPUs (Intel Xeon).", "HSE06 band edges of a bulk crystal in our DFT code (6 atoms): 6 s on 16 vCPUs (AMD EPYC).", "r²SCAN+rVV10 relaxation of a slab in our DFT code, 3 runs (60 to 156 atoms): 86 to 1,216 s each on 16 vCPUs (Intel Xeon).", "r²SCAN+rVV10 single point of a slab in our DFT code, 3 runs (60 to 156 atoms): 87 to 1,044 s each on 16 vCPUs (Intel Xeon)."]}